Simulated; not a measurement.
{"material": "amorphous Ge₄₀Si₁₇Se₂₈.₈S₁₄.₂", "family": "chalcogenide glasses", "design": {"Ge": 40, "As": 0, "Sb": 0, "Si": 17, "Ga": 0, "chalcogens": {"Se": 67, "S": 33}}, "nominal_atomic_percent": {"Ge": 40, "Si": 17, "Se": 28.81, "S": 14.19}, "method": "One small cell of this glass, which a learned potential quenched from the melt. r²SCAN-D3 in the DFT code relaxed the atoms without spin, in a cell whose volume the potential had set, and HSE06 was run on the result. A gap lies between a cell's highest filled and lowest empty levels at Γ. The gap without tail states leaves about four orbitals per hundred atoms out of each band. The formation energy is from the elements' crystals, with no correction. The quench is many orders of magnitude faster than any real melt's, and the glass has no hydrogen or pores, so a deposited film may be denser or lighter. This composition may crystallise or unmix when it is really melted. In tests r²SCAN-D3 lowered the potential's resting cells by 20 to 75 meV/atom, so the potential's structures are approximate.", "check_against_measurements": "None of these values has been checked against measurements.", "atoms_in_the_cell": {"Ge": 32, "S": 11, "Se": 23, "Si": 14}, "shows_crystalline_order": false, "formation_energy_ev_per_atom": -0.124, "r2scan_gap_ev": 0.524, "r2scan_gap_without_tail_states_ev": 1.459, "hse06_gap_ev": 0.789, "hse06_gap_without_tail_states_ev": 1.83, "relaxation": {"converged": true, "steps": 8, "energy_change_ev": -1.804, "largest_force_left_ev_per_angstrom": 0.035}, "structure_from_the_learned_potential": {"cubic_cell_side_angstrom": 12.885, "positions_angstrom": {"Ge": [[4.393, 11.901, 10.377], [0.682, 9.259, 8.373], [4.685, 5.933, 6.008], [4.922, 2.06, 12.635], [3.511, 3.824, 6.685], [3.378, 8.398, 0.328], [2.718, 8.952, 6.972], [3.638, 6.15, 12.132], [0.12, 6.692, 0.944], [10.846, 11.43, 12.239], [1.675, 0.357, 12.422], [6.959, 8.48, 7.84], [4.582, 7.589, 7.873], [4.56, 5.98, 9.792], [0.163, 6.137, 4.988], [1.359, 10.379, 10.438], [10.187, 0.885, 11.611], [1.097, 8.994, 1.096], [9.655, 0.789, 2.521], [6.816, 2.856, 9.039], [12.792, 2.297, 9.377], [0.327, 10.922, 12.613], [0.775, 12.25, 4.084], [9.564, 11.363, 1.483], [4.91, 8.88, 2.37], [1.603, 4.648, 12.414], [9.757, 3.346, 5.52], [11.649, 6.189, 2.971], [9.157, 1.886, 9.373], [1.297, 9.795, 3.395], [1.804, 7.934, 4.91], [1.339, 4.04, 5.481]], "S": [[10.519, 11.554, 8.52], [1.444, 4.094, 10.012], [8.897, 1.569, 0.444], [10.169, 8.565, 9.644], [2.665, 2.589, 0.146], [8.187, 5.351, 11.158], [3.918, 10.799, 5.755], [6.663, 11.879, 7.753], [7.772, 10.848, 10.749], [6.946, 9.102, 5.563], [6.321, 8.123, 11.831]], "Se": [[6.165, 2.497, 6.732], [6.875, 12.559, 4.422], [10.469, 9.362, 2.476], [12.28, 2.062, 11.797], [3.79, 6.943, 3.894], [2.984, 12.774, 3.008], [7.195, 10.762, 1.314], [12.349, 0.602, 2.233], [10.615, 3.94, 9.309], [1.971, 12.718, 9.908], [10.695, 8.638, 6.076], [1.831, 3.417, 3.203], [8.265, 6.616, 1.679], [4.172, 12.458, 12.771], [11.064, 3.942, 2.254], [3.535, 9.452, 10.904], [5.318, 5.034, 0.581], [12.238, 2.482, 5.595], [4.636, 2.155, 9.994], [0.353, 6.887, 8.555], [11.198, 7.109, 12.305], [9.528, 1.166, 6.88], [7.035, 5.64, 5.465]], "Si": [[3.542, 10.645, 3.54], [9.974, 5.087, 7.368], [11.241, 9.585, 8.061], [6.117, 10.983, 5.895], [6.832, 5.219, 9.458], [7.863, 9.485, 12.456], [11.681, 6.677, 6.848], [7.332, 0.571, 6.465], [12.596, 2.642, 3.293], [9.8, 10.555, 10.306], [7.027, 6.289, 12.685], [9.602, 8.191, 0.681], [7.856, 6.176, 7.546], [3.401, 3.984, 9.114]]}}, "structure_relaxed_by_dft": {"cubic_cell_side_angstrom": 12.885, "positions_angstrom": {"Ge": [[4.384, 11.949, 10.366], [0.725, 9.265, 8.397], [4.465, 5.814, 5.97], [4.83, 2.135, 12.652], [3.455, 3.407, 6.499], [3.573, 8.632, 0.357], [2.687, 8.856, 6.914], [3.584, 6.347, 12.099], [0.034, 6.681, 1.089], [10.902, 11.326, 12.253], [1.721, 0.244, 12.466], [6.997, 8.557, 7.853], [4.618, 7.547, 7.777], [4.44, 6.026, 9.727], [0.027, 6.139, 4.93], [1.315, 10.345, 10.529], [10.295, 0.839, 11.675], [1.204, 8.912, 1.093], [9.724, 0.795, 2.509], [6.786, 2.946, 9.079], [0.004, 2.282, 9.415], [0.397, 10.841, 12.747], [0.916, 12.294, 4.234], [9.654, 11.332, 1.532], [5.272, 8.854, 2.728], [1.636, 4.759, 12.41], [9.694, 3.186, 5.517], [11.376, 6.217, 3.004], [9.16, 1.975, 9.5], [1.296, 9.87, 3.362], [1.652, 7.964, 4.827], [1.268, 4.168, 5.539]], "S": [[10.723, 11.541, 8.609], [1.473, 4.079, 9.986], [9.011, 1.608, 0.423], [10.171, 8.49, 9.547], [2.528, 2.617, 0.076], [8.085, 5.257, 11.133], [3.82, 10.839, 5.841], [6.602, 11.906, 7.778], [7.898, 10.848, 10.764], [6.927, 9.169, 5.503], [6.436, 8.13, 11.715]], "Se": [[6.45, 2.663, 6.738], [6.802, 12.675, 4.499], [10.508, 9.241, 2.401], [12.298, 2.158, 11.781], [3.63, 6.912, 3.846], [3.062, 12.789, 3.066], [7.275, 10.831, 1.259], [12.36, 0.607, 2.312], [10.539, 4.002, 9.308], [1.92, 12.651, 9.843], [10.692, 8.637, 6.086], [1.842, 3.405, 3.272], [8.283, 6.568, 1.56], [4.176, 12.44, 12.781], [10.936, 3.875, 2.36], [3.558, 9.494, 10.826], [5.187, 5.137, 0.563], [12.237, 2.502, 5.598], [4.636, 2.139, 9.955], [0.367, 6.883, 8.56], [11.313, 7.11, 12.194], [9.541, 1.161, 7.114], [6.806, 5.575, 5.376]], "Si": [[3.579, 10.591, 3.547], [9.886, 5.051, 7.293], [11.269, 9.553, 8.053], [6.041, 10.99, 5.9], [6.753, 5.297, 9.415], [7.936, 9.466, 12.46], [11.655, 6.638, 6.847], [7.324, 0.603, 6.56], [12.596, 2.687, 3.282], [9.921, 10.469, 10.287], [6.977, 6.269, 12.642], [9.704, 8.11, 0.571], [7.744, 6.207, 7.424], [3.393, 3.998, 8.946]]}}, "run_times": ["a learned potential's quench at 0.5 K/ps in LAMMPS, 4 melts to a run, 4 runs (398 to 402 atoms): 7,090 to 9,307 s each on 4 vCPUs (AMD EPYC).", "a learned potential's quench of 6 small cells in LAMMPS (80 atoms): 375 s on 4 vCPUs (AMD EPYC).", "r²SCAN-D3 relaxation, 6 runs (79 to 81 atoms): 85 to 212 s each on 16 vCPUs (AMD EPYC, Intel Xeon).", "r²SCAN-D3 single point, 6 runs (79 to 81 atoms): 8 to 17 s each on 16 vCPUs (AMD EPYC, Intel Xeon).", "HSE06 single point, 6 runs (79 to 81 atoms): 27 to 54 s each on 16 vCPUs (AMD EPYC, Intel Xeon)."]}